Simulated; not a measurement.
{"material": "Pnma Sb₂Se₃(100) on F-43m ScAuSn(110)", "family": "junctions of semiconductors and insulators", "design": {"substrate": "ScAuSn", "film": "Sb2Se3", "fit": 1}, "method": "One abrupt interface between two stoichiometric slabs in vacuum, at 0 K, with the film strained to the substrate. Indices are on the axes of each space group's standard setting. Each crystal was relaxed beforehand in r²SCAN+rVV10 in VASP. The learned potential PET-MAD ranked its faces and endings, and with D3 chose the arrangement, and but for magnetic metals and some other magnets set the film's thinning and inner displacements and each slab's far face, which DFT holds as they are. r²SCAN+rVV10 in our DFT code (PAW, 480 eV, dipole correction) relaxed up to 6 Å on each side of the interface, and the same atoms of each slab alone, for up to three pairs of endings. The values are those of the pair with the highest work of separation less the cost of its two cuts, which is the potential's less what the bare slabs gain in DFT. Band edges are those of the unstrained bulk crystals in HSE06, plus any spin–orbit shift from r²SCAN in VASP, lined up by the atoms' potentials in each slab's middle, and followed to the interface along any field there.", "check_against_measurements": {"summary": "The valence offsets were compared with published measurements on 103 pairs, whatever face was measured, and the conduction offsets on 40, many of them derived from measured gaps. They were 0.91 and 0.93 eV off (root mean square). Half of the valence offsets were within 0.38 eV, but 19 missed by over 1 eV, and the worst by 3.9 eV. Sorted afterwards, those with a face that is said to be made neutral by a partly filled plane, or with a warning of a field, did no better than predicting no change, and those with a gap of over 6 eV were about 1.2 eV off. The work and the dipole are unchecked. About a fifth of the library was added after this comparison: most of its magnets, ordered alloys and semimetals, every crystal of over 24 atoms, and those with Pr, Nd or a noble gas.", "properties": {"valence offset": {"bar": "missed, with a mean error in a change of 0.92 eV, against a bar of 0.35 and 1.76 for predicting no change", "least_change_taken_as_resolved": "0.95 eV"}, "conduction offset": {"bar": "missed, with a mean error in a change of 0.70 eV, against a bar of 0.35 and 1.42 for predicting no change", "least_change_taken_as_resolved": "0.95 eV"}}}, "known_limit": "Our DFT code often warns that a k-mesh, which is shifted off Γ, lacks the crystal's symmetry. For 107 bulk crystals with that warning, the HSE06 gaps were within 0.1 eV of VASP's. Its effect on the slabs is untested.", "warnings": ["Nothing tests how far the two crystals would react in time, or whether this interface could be grown. Other faces, endings or oxygen contents can give very different values."], "caution": "Some of these results are doubtful; see the notes after them.", "substrate": {"formula": "ScAuSn", "space_group": "F-43m", "lattice_lengths_A": [6.45, 6.45, 6.45], "face": "(110)", "cells_in_the_ending": 1, "outer_planes_before_relaxing": "ScAuSn, ScAuSn at 2.3 Å", "on_the_relaxed_bare_face": "each element's outermost atom lies at a depth of 0.0 Å for Sn, 0.3 Å for Sc and 0.3 Å for Au", "hse06_gap_eV": 0.16, "r2scan_rvv10_gap_without_spin_orbit_coupling_eV": 0.22, "spin_orbit_coupling_included": true, "bare_ionisation_energy_eV": 4.15, "bare_electron_affinity_eV": 3.99}, "film": {"formula": "Sb2Se3", "space_group": "Pnma", "lattice_lengths_A": [11.993, 3.991, 11.636], "face": "(100)", "cells_in_the_ending": 1, "outer_planes_before_relaxing": "Se, SbSe at 0.9 Å, SbSe at 2.0 Å, SbSe at 3.0 Å", "on_the_relaxed_bare_face": "each element's outermost atom lies at a depth of 0.0 Å for Se and 0.9 Å for Sb", "note": "The lattice lengths are the unstrained crystal's, and the bare levels the strained film's.", "hse06_gap_eV": 1.34, "r2scan_rvv10_gap_without_spin_orbit_coupling_eV": 1.12, "spin_orbit_coupling_included": true, "bare_ionisation_energy_eV": 5.49, "bare_electron_affinity_eV": 4.14}, "fit": "2 cells of Sb₂Se₃(100) on 3 of ScAuSn(110), with [010] along [1-1-2], in 88.2 Å² and 170 atoms; the film is strained by −1.1% and −4.0% in the plane and +3.1% along its normal", "values": {"valence_offset_eV": -1.09, "conduction_offset_eV": 0.09, "work_of_separation_J_per_m2": 1.31, "shortest_distance_across_A": 2.63, "interface_dipole_eV": 0.24, "alignment": "between types I and II, as the two conduction edges are nearly level"}, "standard_errors": {}, "definitions": {"valence_offset_eV": "The film's valence edge less the substrate's.", "conduction_offset_eV": "The film's conduction edge less the substrate's.", "work_of_separation_J_per_m2": "The energy to part the interface into two relaxed slabs, with the film still strained.", "shortest_distance_across_A": "The shortest distance between an atom of the substrate and one of the film.", "interface_dipole_eV": "How far joining raises the film's levels against the substrate's, from where a common vacuum level puts them."}, "search": ["the learned potential PET-MAD, with D3's dispersion, relaxed 32 placings, and has a work of separation of 1.26 J/m² for this one", "ScAuSn ends, before relaxing and in one cell of its face, in ScAuSn, ScAuSn at 2.3 Å", "Sb₂Se₃ ends, before relaxing and in one cell of its face, in Se, SbSe at 0.9 Å, SbSe at 2.0 Å, SbSe at 3.0 Å"], "other_endings": [], "bonding": "shortest distance across 2.63 Å (Se–Sc, the film's atom first); contacts within 1.17 times their covalent radii and 0.7 Å of both atoms' shortest: Se–Sc 5.7 per nm² at 2.63–2.73 Å, Se–Au 2.3 per nm² at 2.64–2.67 Å, Se–Sn 2.3 per nm² at 2.65–2.66 Å, Sb–Au 1.1 per nm² at 2.73 Å, Sb–Sn 1.1 per nm² at 3.03 Å", "structure": {"cell_A": [[4.561, 6.45, 0.0], [-9.121, 6.45, 0.0], [0.0, 0.0, 60.48]], "symbols": "Sc Au Sn Sc Au Sn Sc Au Sn Sc Au Sn Sc Au Sn Sc Au Sn Sc Au Sn Sc Au Sn Sc Au Sn Sc Au Sn Sc Au Sn Sc Au Sn Sc Au Sn Sc Au Sn Sc Au Sn Sc Au Sn Sc Au Sn Sc Au Sn Sc Au Sn Sc Au Sn Sc Au Sn Sc Au Sn Sc Au Sn Sc Au Sn Sc Au Sn Sc Au Sn Sc Au Sn Sc Au Sn Sc Au Sn Sc Au Sn Se Sb Se Se Sb Sb Se Se Sb Se Se Sb Se Se Sb Sb Se Se Sb Se Se Sb Se Se Sb Sb Se Se Sb Se Se Sb Se Se Sb Sb Se Se Sb Se Se Sb Se Se Sb Sb Se Se Sb Se Se Sb Se Se Sb Sb Se Se Sb Se Se Sb Se Se Sb Sb Se Se Sb Se Se Sb Se Se Sb Sb Se Se Sb Se", "substrate_atoms": 90, "positions_from_the_learned_potential_A": [[-2.28, 9.73, 7.15], [-4.56, 11.41, 7.1], [-2.29, 6.58, 6.82], [-4.56, 6.45, 9.31], [-2.28, 8.03, 9.34], [-4.56, 9.65, 9.32], [-2.28, 9.67, 11.61], [-4.56, 11.29, 11.61], [-2.28, 6.45, 11.61], [-0.0, 6.45, 13.89], [-2.28, 8.06, 13.89], [-4.56, 9.67, 13.89], [-2.28, 9.67, 16.17], [-4.56, 4.84, 16.17], [-2.28, 6.45, 16.17], [-4.56, 6.45, 18.45], [-2.28, 8.06, 18.45], [-0.0, 9.67, 18.45], [-2.28, 9.67, 20.73], [-4.56, 11.29, 20.73], [-2.28, 6.45, 20.73], [-4.56, 6.45, 23.01], [-2.28, 8.06, 23.01], [-4.56, 9.67, 23.01], [-2.25, 9.63, 25.3], [-4.57, 11.32, 25.29], [-2.25, 6.44, 25.31], [-4.58, 6.36, 27.49], [-2.22, 7.86, 27.67], [-4.52, 9.46, 27.29], [2.28, 3.28, 7.15], [-0.0, 4.96, 7.1], [-6.85, 6.58, 6.82], [0.0, 0.0, 9.31], [-6.84, 8.03, 9.34], [-0.0, 3.2, 9.32], [2.28, 3.22, 11.61], [0.0, 4.84, 11.61], [-6.84, 6.45, 11.61], [-4.56, 6.45, 13.89], [-6.84, 8.06, 13.89], [0.0, 3.22, 13.89], [2.28, 3.22, 16.17], [-4.56, 11.29, 16.17], [-6.84, 6.45, 16.17], [0.0, 0.0, 18.45], [-6.84, 8.06, 18.45], [-4.56, 9.67, 18.45], [2.28, 3.22, 20.73], [0.0, 4.84, 20.73], [-6.84, 6.45, 20.73], [0.0, 0.0, 23.01], [-6.84, 8.06, 23.01], [0.0, 3.22, 23.01], [2.26, 3.26, 25.24], [0.02, 4.88, 25.35], [-6.87, 6.42, 25.27], [4.39, 6.38, 27.73], [-6.92, 8.08, 27.43], [-0.05, 3.11, 27.47], [-2.28, 3.28, 7.15], [-4.56, 4.96, 7.1], [2.28, 6.58, 6.82], [0.0, 6.45, 9.31], [2.28, 8.03, 9.34], [-0.0, 9.65, 9.32], [-2.28, 3.22, 11.61], [-4.56, 4.84, 11.61], [2.28, 6.45, 11.61], [4.56, 6.45, 13.89], [-2.28, 1.61, 13.89], [-4.56, 3.22, 13.89], [-2.28, 3.22, 16.17], [-0.0, 4.84, 16.17], [2.28, 6.45, 16.17], [0.0, 6.45, 18.45], [-2.28, 1.61, 18.45], [-0.0, 3.22, 18.45], [-2.28, 3.22, 20.73], [-4.56, 4.84, 20.73], [2.28, 6.45, 20.73], [0.0, 6.45, 23.01], [2.28, 8.06, 23.01], [-4.56, 3.22, 23.01], [-2.3, 3.3, 25.22], [-4.58, 4.83, 25.24], [2.27, 6.46, 25.27], [0.15, 6.37, 27.9], [-2.38, 1.76, 27.38], [-0.1, 9.69, 27.62], [-2.58, 2.71, 53.66], [2.19, 6.61, 52.72], [-1.65, 9.32, 52.78], [0.42, 0.6, 51.47], [-4.03, 3.74, 51.53], [-3.55, 10.67, 50.52], [1.34, 7.2, 50.35], [-5.77, 4.98, 49.39], [-0.52, 1.29, 49.15], [-4.75, 11.52, 48.3], [-3.61, 3.46, 47.3], [-1.63, 9.31, 46.5], [2.14, 6.64, 46.3], [-6.62, 5.58, 45.3], [-2.37, 2.58, 45.07], [-5.0, 11.69, 44.34], [-0.76, 8.68, 44.11], [-0.41, 1.18, 43.12], [-5.74, 4.95, 42.92], [-3.77, 10.8, 42.11], [-2.63, 2.75, 41.12], [2.24, 6.58, 40.33], [-1.54, 9.23, 40.12], [0.38, 0.62, 39.13], [-3.87, 3.62, 38.88], [-3.52, 10.65, 38.17], [1.37, 7.19, 37.93], [-5.84, 5.02, 36.95], [-0.5, 1.24, 36.75], [-4.75, 11.52, 35.94], [-3.72, 3.33, 34.68], [-2.37, 9.53, 33.91], [2.07, 6.47, 33.8], [-6.83, 5.48, 33.01], [-2.53, 2.38, 32.55], [-5.64, 11.28, 31.77], [-0.93, 8.42, 31.8], [2.37, 6.58, 29.43], [-5.64, 4.46, 30.16], [-3.94, 10.88, 29.43], [-0.3, 5.94, 53.66], [-0.09, 3.38, 52.72], [-3.93, 6.09, 52.78], [2.7, 3.82, 51.47], [-1.75, 6.97, 51.53], [-5.83, 7.45, 50.52], [-0.94, 3.98, 50.35], [-3.49, 8.2, 49.39], [1.76, 4.51, 49.15], [-7.03, 8.29, 48.3], [-1.33, 6.68, 47.3], [-3.91, 6.09, 46.5], [-0.14, 3.42, 46.3], [-4.33, 8.81, 45.3], [-0.09, 5.8, 45.07], [-7.28, 8.46, 44.34], [-3.04, 5.46, 44.11], [1.87, 4.41, 43.12], [-3.46, 8.18, 42.92], [-6.05, 7.57, 42.11], [-0.35, 5.97, 41.12], [-0.04, 3.35, 40.33], [-3.82, 6.01, 40.12], [2.66, 3.84, 39.13], [-1.59, 6.85, 38.88], [-5.8, 7.42, 38.17], [-0.91, 3.96, 37.93], [-3.56, 8.25, 36.95], [1.78, 4.47, 36.75], [-7.03, 8.29, 35.94], [-1.51, 6.36, 35.07], [-4.28, 5.86, 34.03], [0.04, 3.03, 33.38], [-4.83, 9.06, 33.0], [-0.4, 5.85, 32.9], [1.26, 2.99, 31.04], [-3.24, 5.35, 31.56], [-0.53, 4.44, 29.69], [-3.14, 7.76, 30.26], [-5.9, 7.04, 29.65]], "relaxed_positions_A": [[-2.28, 9.73, 7.15], [-4.56, 11.41, 7.1], [-2.29, 6.58, 6.82], [-4.56, 6.45, 9.31], [-2.28, 8.03, 9.34], [-4.56, 9.65, 9.32], [-2.28, 9.67, 11.61], [-4.56, 11.29, 11.61], [-2.28, 6.45, 11.61], [0.0, 6.45, 13.89], [-2.28, 8.06, 13.89], [-4.56, 9.67, 13.89], [-2.28, 9.67, 16.17], [-4.56, 4.84, 16.17], [-2.28, 6.45, 16.17], [-4.56, 6.45, 18.45], [-2.28, 8.06, 18.45], [0.0, 9.67, 18.45], [-2.28, 9.67, 20.73], [-4.56, 11.29, 20.73], [-2.28, 6.45, 20.73], [-4.56, 6.45, 23.01], [-2.28, 8.06, 23.01], [-4.56, 9.67, 23.01], [-2.25, 9.64, 25.3], [-4.58, 11.29, 25.28], [-2.25, 6.44, 25.31], [-4.58, 6.39, 27.49], [-2.21, 7.9, 27.63], [-4.54, 9.48, 27.32], [2.28, 3.28, 7.15], [-0.0, 4.96, 7.1], [-6.85, 6.58, 6.82], [0.0, 0.0, 9.31], [-6.84, 8.03, 9.34], [-0.0, 3.2, 9.32], [2.28, 3.22, 11.61], [0.0, 4.84, 11.61], [-6.84, 6.45, 11.61], [-4.56, 6.45, 13.89], [-6.84, 8.06, 13.89], [0.0, 3.22, 13.89], [2.28, 3.22, 16.17], [-4.56, 11.29, 16.17], [-6.84, 6.45, 16.17], [0.0, 0.0, 18.45], [-6.84, 8.06, 18.45], [-4.56, 9.67, 18.45], [2.28, 3.22, 20.73], [0.0, 4.84, 20.73], [-6.84, 6.45, 20.73], [0.0, 0.0, 23.01], [-6.84, 8.06, 23.01], [0.0, 3.22, 23.01], [2.26, 3.25, 25.28], [0.02, 4.86, 25.34], [-6.88, 6.41, 25.27], [4.35, 6.39, 27.72], [-6.93, 8.06, 27.45], [-0.06, 3.1, 27.47], [-2.28, 3.28, 7.15], [-4.56, 4.96, 7.1], [2.28, 6.58, 6.82], [0.0, 6.45, 9.31], [2.28, 8.03, 9.34], [-0.0, 9.65, 9.32], [-2.28, 3.22, 11.61], [-4.56, 4.84, 11.61], [2.28, 6.45, 11.61], [4.56, 6.45, 13.89], [-2.28, 1.61, 13.89], [-4.56, 3.22, 13.89], [-2.28, 3.22, 16.17], [0.0, 4.84, 16.17], [2.28, 6.45, 16.17], [0.0, 6.45, 18.45], [-2.28, 1.61, 18.45], [0.0, 3.22, 18.45], [-2.28, 3.22, 20.73], [-4.56, 4.84, 20.73], [2.28, 6.45, 20.73], [0.0, 6.45, 23.01], [2.28, 8.06, 23.01], [-4.56, 3.22, 23.01], [-2.3, 3.3, 25.23], [-4.59, 4.84, 25.25], [2.26, 6.45, 25.28], [0.16, 6.37, 27.88], [-2.38, 1.77, 27.37], [-0.07, 9.69, 27.62], [-2.55, 2.74, 53.66], [2.22, 6.63, 52.71], [-1.62, 9.34, 52.78], [0.45, 0.62, 51.47], [-4.0, 3.76, 51.52], [-3.52, 10.69, 50.52], [1.37, 7.22, 50.34], [-5.74, 5.0, 49.38], [-0.49, 1.31, 49.15], [-4.72, 11.54, 48.3], [-3.58, 3.48, 47.3], [-1.6, 9.34, 46.49], [2.17, 6.66, 46.3], [-6.58, 5.6, 45.3], [-2.34, 2.6, 45.06], [-4.97, 11.71, 44.33], [-0.73, 8.7, 44.11], [-0.38, 1.2, 43.11], [-5.71, 4.98, 42.92], [-3.73, 10.82, 42.11], [-2.6, 2.77, 41.12], [2.27, 6.6, 40.32], [-1.51, 9.25, 40.12], [0.41, 0.64, 39.13], [-3.84, 3.64, 38.88], [-3.49, 10.67, 38.17], [1.4, 7.21, 37.93], [-5.81, 5.04, 36.94], [-0.47, 1.26, 36.74], [-4.72, 11.54, 35.93], [-3.67, 3.35, 34.67], [-2.32, 9.49, 33.89], [2.09, 6.49, 33.83], [-6.81, 5.45, 32.99], [-2.52, 2.36, 32.53], [-5.57, 11.26, 31.75], [-0.84, 8.38, 31.8], [2.33, 6.63, 29.47], [-5.63, 4.49, 30.19], [-3.97, 10.95, 29.45], [-0.27, 5.96, 53.66], [-0.06, 3.4, 52.71], [-3.9, 6.11, 52.78], [2.73, 3.84, 51.47], [-1.72, 6.99, 51.52], [-5.8, 7.47, 50.52], [-0.91, 4.0, 50.34], [-3.46, 8.22, 49.38], [1.79, 4.53, 49.15], [-7.0, 8.31, 48.3], [-1.3, 6.7, 47.3], [-3.88, 6.11, 46.49], [-0.11, 3.44, 46.3], [-4.3, 8.83, 45.3], [-0.06, 5.82, 45.06], [-7.25, 8.48, 44.33], [-3.01, 5.48, 44.11], [1.9, 4.43, 43.11], [-3.42, 8.2, 42.92], [-6.01, 7.59, 42.11], [-0.32, 5.99, 41.12], [-0.01, 3.37, 40.32], [-3.79, 6.03, 40.12], [2.69, 3.86, 39.13], [-1.56, 6.87, 38.88], [-5.77, 7.44, 38.17], [-0.88, 3.98, 37.93], [-3.53, 8.27, 36.94], [1.81, 4.49, 36.74], [-7.0, 8.31, 35.93], [-1.53, 6.41, 35.07], [-4.26, 5.86, 34.0], [0.08, 3.01, 33.38], [-4.8, 9.05, 32.99], [-0.36, 5.85, 32.94], [1.27, 2.98, 31.02], [-3.24, 5.34, 31.52], [-0.5, 4.46, 29.71], [-3.13, 7.76, 30.2], [-5.86, 7.06, 29.68]], "largest_force_eV_per_A": 0.027}, "notes_on_the_results": {"warnings": ["The joined cell has rearranged, moving an atom of Se in Sb₂Se₃ by 2.6 Å, and another search could end elsewhere.", "The crystals have begun to react or mix, and the values include that. These atoms have lost at least half of their shortest bonds to their own crystal, and are bonded to the other: 1 Se of Sb₂Se₃ (from Sb to Au) and 1 Se of Sb₂Se₃ (from Sb to Sn)."]}, "run_times": ["structure search with the learned potential PET-MAD and D3 (170 atoms): 267 s on 16 vCPUs (AMD EPYC).", "r²SCAN+rVV10 potentials and edges of a bulk crystal in our DFT code, 2 runs (3 to 20 atoms): 4 to 27 s each on 16 vCPUs (AMD EPYC).", "HSE06 band edges of a bulk crystal in our DFT code, 2 runs (3 to 20 atoms): 10 to 43 s each on 16 vCPUs (AMD EPYC).", "r²SCAN+rVV10 relaxation of a slab in our DFT code, 3 runs (80 to 170 atoms): 108 to 1,353 s each on 16 vCPUs (AMD EPYC, Intel Xeon).", "r²SCAN+rVV10 single point of a slab in our DFT code, 3 runs (80 to 170 atoms): 36 to 460 s each on 16 vCPUs (AMD EPYC, Intel Xeon)."]}